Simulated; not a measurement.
{"material": "P2₁3 CoSi(110) on I4mm BaSrTi₂O₆(100) [perovskite (110)]", "family": "metals on semiconductors and insulators", "design": {"substrate": "BaSrTi2O6", "film": "CoSi", "fit": 1}, "method": "One abrupt interface between two stoichiometric slabs in vacuum, at 0 K, with the film strained to the substrate. Indices are on the axes of each space group's standard setting. Each crystal was relaxed beforehand in r²SCAN+rVV10 in VASP. The learned potential PET-MAD ranked its faces and endings, and with D3 chose the arrangement, and but for magnetic metals and some other magnets set the film's thinning and inner displacements and each slab's far face, which DFT holds as they are. r²SCAN+rVV10 in our DFT code (PAW, 480 eV, dipole correction) relaxed up to 6 Å on each side of the interface, and the same atoms of each slab alone, for up to three pairs of endings. The values are those of the pair with the highest work of separation less the cost of its two cuts, which is the potential's less what the bare slabs gain in DFT. Band edges are those of the unstrained bulk crystals in HSE06, plus any spin–orbit shift from r²SCAN in VASP, lined up by the atoms' potentials in each slab's middle, and followed to the interface along any field there.", "check_against_measurements": {"summary": "The barriers were compared with published measurements on 249 pairs, whatever face was measured and with a pair's two barriers related by its measured gap, and were 0.45 eV off for electrons and 0.53 for holes (root mean square), with the largest misses on wide gaps. Their differences between two substrates under one metal beat predicting none, though for electrons only narrowly without the gaps of over 5 eV, but those between two metals on one substrate didn't: they were 0.44 eV off against 0.38, though 70% of those measured at 0.2 eV or more had the right sign. The works were compared with those of 62 pairs, mostly from liquid drops on ceramics or glass and then raised by 28% (the median by which the solid metals' calculated surface energies exceed their liquids' measured surface tensions), and were 0.76 J/m² too high on average, most of all on nitrides, SiC and diamond, and their differences were worse than predicting none (1.04 against 0.54 J/m²). The dipole is unchecked. Where two metals' barriers were calculated to differ by 0.65 eV or more, the measured difference was typically a third of that, so a ranking of metals is the calculation's, and may not hold in real contacts. The 25 electron barriers that were calculated at 0.6 eV or less, with 1.5 eV or more for holes, were 0.5 eV too low on average. About a fifth of the library was added after this comparison: most of its magnets, ordered alloys and semimetals, every crystal of over 24 atoms, and those with Pr, Nd or a noble gas. Eleven electron barriers with those metals, seven of them Cr's, were then 0.77 eV off, or 0.43 without Cr on BN, which was 2.2 eV too low. Three more were stopped unfinished.", "properties": {"electron barrier": {"bar": "missed, with an error in a change of substrate of 0.63 eV, against a bar of 0.40 and 1.31 for predicting no change", "least_change_taken_as_resolved": "0.65 eV"}, "hole barrier": {"bar": "missed, with an error in a change of substrate of 0.80 eV, against a bar of 0.40 and 1.71 for predicting no change", "least_change_taken_as_resolved": "0.8 eV"}}, "failed": {"a barrier's change between two metals on one substrate": "an error of 0.44 eV, against a bar of 0.40 and 0.38 for predicting no change", "work of separation": "an error in a change of 1.04 J/m², against a bar of 0.45 and 0.54 for predicting no change"}}, "known_limit": "An outer plane is only partly filled on BaSrTi₂O₆(100) (which keeps O₂ of a plane of O₄). Such a face's bare levels may be far from a real surface's, and so may the line-up where the crystals hardly bond. Against measurements of liquid metals on crystals with a gap, this method's works of separation did worse than predicting no change. They are those of ideal, clean faces, and can be many times the measured ones, above all on diamond, SiC and nitrides. Our DFT code often warns that a k-mesh, which is shifted off Γ, lacks the crystal's symmetry. For 107 bulk crystals with that warning, the HSE06 gaps were within 0.1 eV of VASP's. Its effect on the slabs is untested.", "warnings": ["BaSrTi₂O₆ is a small ordered cell, which stands for a crystal whose mixed atoms are usually disordered. Its gap and band edges may differ from a random one's by a few tenths of an eV.", "Nothing tests whether the two crystals would react, or whether this interface could be grown. Other faces, endings or oxygen contents can give very different values."], "caution": "Some of these results are doubtful; see the notes after them.", "substrate": {"formula": "BaSrTi2O6", "space_group": "I4mm", "lattice_lengths_A": [5.577, 5.577, 7.928], "face": "(100)", "cells_in_the_ending": 1, "outer_planes_before_relaxing": "O₂, BaSrTi₂O₂ at 1.4 Å, O₄ at 2.8 Å", "hse06_gap_eV": 3.31, "r2scan_rvv10_gap_without_spin_orbit_coupling_eV": 2.23, "spin_orbit_coupling_included": true, "bare_ionisation_energy_eV": 7.02, "bare_electron_affinity_eV": 3.72}, "film": {"formula": "CoSi", "space_group": "P2_13", "lattice_lengths_A": [4.376, 4.376, 4.376], "face": "(110)", "cells_in_the_ending": 1, "outer_planes_before_relaxing": "Si, CoSi at 0.6 Å, Co₂ at 1.4 Å, CoSi at 2.1 Å", "note": "The lattice lengths are the unstrained crystal's, and the bare levels the strained film's.", "bare_work_function_eV": 5.19}, "fit": "3 cells of CoSi(110) on 2 of BaSrTi₂O₆(100), with [1-11] along [001], in 88.4 Å² and 236 atoms; the film is strained by +4.6% and +4.1% in the plane and −2.5% along its normal", "values": {"electron_barrier_eV": 0.09, "hole_barrier_eV": 3.22, "work_of_separation_J_per_m2": 1.39, "shortest_distance_across_A": 1.63, "interface_dipole_eV": 1.39}, "standard_errors": {"electron_barrier_eV": 0.2, "hole_barrier_eV": 0.2, "interface_dipole_eV": 0.2}, "definitions": {"electron_barrier_eV": "The substrate's conduction edge less the Fermi level.", "hole_barrier_eV": "The Fermi level less the substrate's valence edge.", "work_of_separation_J_per_m2": "The energy to part the interface into two relaxed slabs, with the film still strained.", "shortest_distance_across_A": "The shortest distance between an atom of the substrate and one of the film.", "interface_dipole_eV": "How far joining raises the film's levels against the substrate's, from where a common vacuum level puts them.", "standard_errors": "Rough allowances for tied endings, a field in a slab, charge in r²SCAN's bands or a semimetal's gap on the k-mesh. They aren't statistical, and leave out the method's own error."}, "search": ["the learned potential PET-MAD, with D3's dispersion, relaxed 32 placings, and has a work of separation of 1.48 J/m² for this one", "BaSrTi₂O₆ ends, before relaxing and in one cell of its face, in O₂, BaSrTi₂O₂ at 1.4 Å, O₄ at 2.8 Å", "CoSi ends, before relaxing and in one cell of its face, in Si, CoSi at 0.6 Å, Co₂ at 1.4 Å, CoSi at 2.1 Å", "BaSrTi₂O₆'s indices are on its ordered cell's axes, and its (100) is the (110) face of its parent perovskite", "CoSi is chiral, and the search may have laid it in either hand"], "other_endings": [], "bonding": "shortest distance across 1.63 Å (Si–O, the film's atom first); contacts within 1.17 times their covalent radii and 0.7 Å of both atoms' shortest: Si–O 5.7 per nm² at 1.63–1.76 Å, Co–Ti 1.1 per nm² at 2.99 Å, Co–Ba 2.3 per nm² at 3.22–3.79 Å, Si–Ba 1.1 per nm² at 3.56 Å", "structure": {"cell_A": [[0.0, 7.928, 0.0], [-11.154, 0.0, 0.0], [0.0, 0.0, 44.8]], "symbols": "O O Ba Sr Ti Ti O O O O O O Ba Sr Ti Ti O O O O O O Ba Sr Ti Ti O O O O O O Ba Sr Ti Ti O O O O O O Ba Sr Ti Ti O O O O O O Ba Sr Ti Ti O O O O O O Ba Sr Ti Ti O O O O O O Ba Sr Ti Ti O O O O O O Ba Sr Ti Ti O O O O O O Ba Sr Ti Ti O O O O O O Ba Sr Ti Ti O O O O O O Ba Sr Ti Ti O O O O O O Ba Sr Ti Ti O O O O O O Ba Sr Ti Ti O O O O Si Co Si Co Co Co Si Si Si Co Si Co Co Co Si Si Si Co Si Co Co Co Si Si Si Co Si Co Co Co Si Si Si Co Si Co Co Co Si Si Si Co Si Co Co Co Si Si Si Co Si Co Co Co Si Si Si Co Si Co Co Co Si Si Si Co Si Co Co Co Si Si Si Co Si Co Co Co Si Si Si Co Si Co Co Co Si Si Si Co Si Co Co Co Si Si", "substrate_atoms": 140, "positions_from_the_learned_potential_A": [[-4.37, 2.05, 6.51], [-1.24, 5.78, 6.51], [-5.58, 7.88, 7.44], [-5.61, 3.92, 7.68], [-2.54, 5.9, 7.68], [-3.07, 1.96, 7.67], [-2.81, 7.87, 7.56], [-2.77, 3.89, 7.67], [-1.52, 5.95, 9.17], [-4.36, 5.86, 8.87], [-4.08, 1.87, 9.16], [-1.24, 1.91, 8.89], [-2.8, 3.93, 10.44], [-2.78, 7.92, 10.43], [-5.64, 1.98, 10.4], [-5.52, 5.98, 10.4], [-5.59, 3.87, 10.39], [-5.56, 7.84, 10.41], [-4.18, 1.91, 11.8], [-1.4, 1.91, 11.8], [-1.39, 5.87, 11.81], [-4.19, 5.87, 11.81], [-5.58, 7.89, 13.2], [-5.58, 3.95, 13.2], [-2.79, 5.95, 13.2], [-2.79, 1.98, 13.2], [-2.79, 7.84, 13.2], [-2.79, 3.88, 13.2], [-1.39, 5.87, 14.59], [-4.19, 5.87, 14.59], [-4.18, 1.91, 14.6], [-1.4, 1.91, 14.6], [-2.79, 3.93, 15.99], [-2.79, 7.92, 15.99], [-5.58, 1.98, 15.99], [-5.58, 5.95, 15.99], [-5.58, 3.88, 15.99], [-5.58, 7.84, 15.99], [-4.18, 1.91, 17.38], [-1.4, 1.91, 17.38], [-1.39, 5.87, 17.39], [-4.19, 5.87, 17.39], [-5.58, 7.89, 18.78], [-5.58, 3.95, 18.78], [-2.79, 5.95, 18.78], [-2.79, 1.98, 18.78], [-2.79, 7.84, 18.78], [-2.79, 3.88, 18.78], [-1.43, 5.9, 20.25], [-4.2, 5.89, 20.22], [-4.11, 1.9, 20.29], [-1.36, 1.94, 20.18], [-2.78, 3.89, 21.58], [-2.78, 7.91, 21.56], [-5.57, 1.91, 21.51], [-5.59, 5.95, 21.56], [-5.53, 3.9, 21.65], [-5.53, 7.89, 21.64], [-4.15, 1.88, 23.39], [-1.43, 1.8, 22.94], [-1.33, 5.96, 23.14], [-4.08, 6.0, 23.03], [-5.54, 7.85, 24.77], [-5.62, 3.92, 24.17], [-2.86, 5.82, 24.32], [-2.74, 2.12, 24.64], [-2.68, 7.71, 25.01], [-2.55, 3.94, 24.36], [-4.26, 5.35, 25.67], [-0.91, 2.09, 25.58], [-9.95, 2.05, 6.51], [-6.82, 5.78, 6.51], [-0.0, 7.88, 7.44], [-0.03, 3.92, 7.68], [-8.11, 5.9, 7.68], [-8.64, 1.96, 7.67], [-8.38, 7.87, 7.56], [-8.35, 3.89, 7.67], [-7.09, 5.95, 9.17], [-9.94, 5.86, 8.87], [-9.66, 1.87, 9.16], [-6.81, 1.91, 8.89], [-8.38, 3.93, 10.44], [-8.36, 7.92, 10.43], [-0.06, 1.98, 10.4], [-11.1, 5.98, 10.4], [-0.01, 3.87, 10.39], [-11.14, 7.84, 10.41], [-9.76, 1.91, 11.8], [-6.97, 1.91, 11.8], [-6.97, 5.87, 11.81], [-9.76, 5.87, 11.81], [0.0, 7.89, 13.2], [0.0, 3.95, 13.2], [-8.37, 5.95, 13.2], [-8.37, 1.98, 13.2], [-8.37, 7.84, 13.2], [-8.37, 3.88, 13.2], [-6.97, 5.87, 14.59], [-9.76, 5.87, 14.59], [-9.76, 1.91, 14.6], [-6.97, 1.91, 14.6], [-8.37, 3.93, 15.99], [-8.37, 7.92, 15.99], [0.0, 1.98, 15.99], [0.0, 5.95, 15.99], [0.0, 3.88, 15.99], [0.0, 7.84, 15.99], [-9.76, 1.91, 17.38], [-6.97, 1.91, 17.38], [-6.97, 5.87, 17.39], [-9.76, 5.87, 17.39], [0.0, 7.89, 18.78], [0.0, 3.95, 18.78], [-8.37, 5.95, 18.78], [-8.37, 1.98, 18.78], [-8.37, 7.84, 18.78], [-8.37, 3.88, 18.78], [-6.98, 5.91, 20.27], [-9.8, 5.87, 20.16], [-9.69, 1.9, 20.24], [-6.87, 1.94, 20.17], [-8.39, 3.9, 21.5], [-8.4, 7.88, 21.5], [-0.08, 1.89, 21.6], [-0.02, 5.9, 21.53], [-0.02, 3.93, 21.63], [-11.13, 7.87, 21.57], [-9.8, 1.96, 23.09], [-7.02, 1.89, 22.85], [-6.85, 5.92, 23.17], [-9.64, 5.98, 22.84], [-11.1, 7.9, 24.41], [-11.12, 3.87, 24.21], [-8.44, 5.81, 24.22], [-8.24, 1.86, 24.16], [-8.33, 0.01, 24.36], [-8.4, 3.97, 24.27], [-10.14, 5.76, 25.38], [-6.9, 2.22, 25.46], [-1.71, 5.38, 38.29], [-7.64, 0.97, 37.73], [-9.8, 0.11, 37.7], [-0.78, 0.98, 37.11], [-11.12, 6.24, 36.96], [-9.62, 2.08, 36.21], [-2.16, 7.15, 36.48], [-8.09, 0.14, 35.72], [-10.89, 0.13, 35.36], [-9.51, 6.22, 34.79], [-0.55, 5.45, 34.81], [-2.72, 6.22, 34.15], [-9.21, 0.95, 33.91], [-0.33, 7.37, 33.28], [-0.32, 1.81, 33.3], [-9.96, 5.41, 32.74], [-1.58, 5.44, 32.36], [-7.65, 0.94, 31.81], [-9.86, 0.14, 31.79], [-0.89, 0.94, 31.16], [-11.07, 6.24, 30.94], [-9.62, 2.09, 30.3], [-2.19, 7.11, 30.28], [-8.09, 0.12, 29.74], [-10.83, 0.2, 29.43], [-9.52, 6.24, 28.86], [-0.6, 5.39, 28.63], [-2.71, 6.26, 28.17], [-9.25, 0.82, 27.96], [-0.42, 7.42, 27.54], [-0.36, 1.83, 27.17], [-9.79, 5.31, 26.91], [-5.42, 0.09, 38.29], [-0.2, 3.61, 37.73], [-2.37, 2.76, 37.7], [-4.5, 3.62, 37.11], [-3.68, 0.96, 36.96], [-2.18, 4.73, 36.21], [-5.88, 1.87, 36.48], [-0.65, 2.78, 35.72], [-3.46, 2.77, 35.36], [-2.08, 0.94, 34.79], [-4.27, 0.17, 34.81], [-6.44, 0.93, 34.15], [-1.77, 3.59, 33.91], [-4.05, 2.09, 33.28], [-4.04, 4.45, 33.3], [-2.53, 0.12, 32.74], [-5.3, 0.15, 32.36], [-0.21, 3.58, 31.8], [-2.43, 2.8, 31.76], [-4.58, 3.56, 31.14], [-3.63, 0.95, 30.94], [-2.18, 4.75, 30.31], [-5.91, 1.78, 30.31], [-0.65, 2.8, 29.7], [-3.46, 2.8, 29.31], [-2.11, 0.99, 28.82], [-4.3, 0.09, 28.64], [-6.44, 0.83, 28.25], [-1.83, 3.59, 27.97], [-3.96, 2.08, 27.17], [-3.93, 4.5, 27.12], [-2.57, 0.07, 26.75], [-9.14, 2.74, 38.29], [-3.92, 6.25, 37.73], [-6.08, 5.4, 37.7], [-8.22, 6.27, 37.11], [-7.4, 3.6, 36.96], [-5.9, 7.37, 36.21], [-9.6, 4.51, 36.48], [-4.37, 5.42, 35.72], [-7.18, 5.42, 35.36], [-5.79, 3.58, 34.79], [-7.99, 2.81, 34.81], [-10.16, 3.58, 34.15], [-5.49, 6.24, 33.91], [-7.76, 4.73, 33.28], [-7.76, 7.09, 33.3], [-6.25, 2.77, 32.74], [-9.01, 2.79, 32.36], [-3.93, 6.22, 31.81], [-6.13, 5.42, 31.78], [-8.32, 6.19, 31.17], [-7.34, 3.57, 30.92], [-5.89, 7.35, 30.33], [-9.65, 4.43, 30.29], [-4.33, 5.41, 29.71], [-7.12, 5.41, 29.4], [-5.75, 3.55, 28.79], [-8.04, 2.7, 28.64], [-10.17, 3.52, 28.12], [-5.52, 6.15, 28.02], [-7.72, 4.68, 27.42], [-7.72, 6.99, 27.38], [-6.13, 2.5, 26.88]], "relaxed_positions_A": [[-4.37, 2.05, 6.51], [-1.24, 5.78, 6.51], [-5.58, 7.88, 7.44], [-5.61, 3.92, 7.68], [-2.54, 5.9, 7.68], [-3.07, 1.96, 7.67], [-2.81, 7.87, 7.56], [-2.77, 3.89, 7.67], [-1.52, 5.95, 9.17], [-4.36, 5.86, 8.87], [-4.08, 1.87, 9.16], [-1.24, 1.91, 8.89], [-2.8, 3.93, 10.44], [-2.78, 7.92, 10.43], [-5.64, 1.98, 10.4], [-5.52, 5.98, 10.4], [-5.59, 3.87, 10.39], [-5.56, 7.84, 10.41], [-4.18, 1.91, 11.8], [-1.4, 1.91, 11.8], [-1.39, 5.87, 11.81], [-4.19, 5.87, 11.81], [-5.58, 7.89, 13.2], [-5.58, 3.95, 13.2], [-2.79, 5.95, 13.2], [-2.79, 1.98, 13.2], [-2.79, 7.84, 13.2], [-2.79, 3.88, 13.2], [-1.39, 5.87, 14.59], [-4.19, 5.87, 14.59], [-4.18, 1.91, 14.6], [-1.4, 1.91, 14.6], [-2.79, 3.93, 15.99], [-2.79, 7.92, 15.99], [-5.58, 1.98, 15.99], [-5.58, 5.95, 15.99], [-5.58, 3.88, 15.99], [-5.58, 7.84, 15.99], [-4.18, 1.91, 17.38], [-1.4, 1.91, 17.38], [-1.39, 5.87, 17.39], [-4.19, 5.87, 17.39], [-5.58, 7.89, 18.78], [-5.58, 3.95, 18.78], [-2.79, 5.95, 18.78], [-2.79, 1.98, 18.78], [-2.79, 7.84, 18.78], [-2.79, 3.88, 18.78], [-1.43, 5.9, 20.24], [-4.21, 5.88, 20.21], [-4.12, 1.89, 20.28], [-1.36, 1.93, 20.18], [-2.77, 3.9, 21.55], [-2.77, 7.9, 21.53], [-5.56, 1.89, 21.53], [-5.58, 5.93, 21.55], [-5.53, 3.91, 21.65], [-5.55, 7.88, 21.63], [-4.19, 1.86, 23.31], [-1.47, 1.75, 22.95], [-1.33, 5.95, 23.14], [-4.08, 6.01, 23.01], [-5.55, 7.83, 24.71], [-5.6, 3.91, 24.16], [-2.87, 5.81, 24.31], [-2.69, 2.08, 24.48], [-2.68, 7.67, 25.03], [-2.58, 3.9, 24.3], [-4.22, 5.32, 25.65], [-0.93, 2.06, 25.53], [-9.95, 2.05, 6.51], [-6.82, 5.78, 6.51], [-0.0, 7.88, 7.44], [-0.03, 3.92, 7.68], [-8.11, 5.9, 7.68], [-8.64, 1.96, 7.67], [-8.38, 7.87, 7.56], [-8.35, 3.89, 7.67], [-7.09, 5.95, 9.17], [-9.94, 5.86, 8.87], [-9.66, 1.87, 9.16], [-6.81, 1.91, 8.89], [-8.38, 3.93, 10.44], [-8.36, 7.92, 10.43], [-0.06, 1.98, 10.4], [-11.1, 5.98, 10.4], [-0.01, 3.87, 10.39], [-11.14, 7.84, 10.41], [-9.76, 1.91, 11.8], [-6.97, 1.91, 11.8], [-6.97, 5.87, 11.81], [-9.76, 5.87, 11.81], [0.0, 7.89, 13.2], [0.0, 3.95, 13.2], [-8.37, 5.95, 13.2], [-8.37, 1.98, 13.2], [-8.37, 7.84, 13.2], [-8.37, 3.88, 13.2], [-6.97, 5.87, 14.59], [-9.76, 5.87, 14.59], [-9.76, 1.91, 14.6], [-6.97, 1.91, 14.6], [-8.37, 3.93, 15.99], [-8.37, 7.92, 15.99], [0.0, 1.98, 15.99], [0.0, 5.95, 15.99], [0.0, 3.88, 15.99], [0.0, 7.84, 15.99], [-9.76, 1.91, 17.38], [-6.97, 1.91, 17.38], [-6.97, 5.87, 17.39], [-9.76, 5.87, 17.39], [0.0, 7.89, 18.78], [0.0, 3.95, 18.78], [-8.37, 5.95, 18.78], [-8.37, 1.98, 18.78], [-8.37, 7.84, 18.78], [-8.37, 3.88, 18.78], [-6.99, 5.91, 20.27], [-9.8, 5.86, 20.15], [-9.71, 1.9, 20.25], [-6.89, 1.94, 20.17], [-8.37, 3.91, 21.51], [-8.37, 7.88, 21.52], [-0.03, 1.9, 21.56], [-0.0, 5.91, 21.53], [-0.02, 3.91, 21.63], [-11.13, 7.86, 21.57], [-9.81, 1.96, 23.11], [-7.04, 1.9, 22.86], [-6.86, 5.91, 23.18], [-9.64, 5.97, 22.86], [-11.1, 7.89, 24.39], [-11.12, 3.88, 24.2], [-8.45, 5.81, 24.24], [-8.24, 1.88, 24.2], [-8.33, 0.02, 24.38], [-8.4, 3.96, 24.29], [-10.16, 5.76, 25.42], [-6.84, 2.24, 25.47], [-1.73, 5.4, 38.31], [-7.66, 0.99, 37.75], [-9.83, 0.14, 37.73], [-0.81, 1.0, 37.14], [-11.14, 6.26, 36.99], [-9.64, 2.11, 36.23], [-2.19, 7.17, 36.51], [-8.12, 0.16, 35.74], [-10.92, 0.15, 35.38], [-9.54, 6.24, 34.82], [-0.58, 5.47, 34.83], [-2.75, 6.24, 34.17], [-9.24, 0.97, 33.93], [-0.35, 7.4, 33.3], [-0.35, 1.83, 33.33], [-9.99, 5.43, 32.77], [-1.6, 5.46, 32.38], [-7.66, 0.97, 31.83], [-9.88, 0.16, 31.82], [-0.92, 0.97, 31.19], [-11.08, 6.26, 30.95], [-9.63, 2.1, 30.31], [-2.19, 7.13, 30.31], [-8.11, 0.14, 29.77], [-10.87, 0.24, 29.45], [-9.59, 6.28, 28.85], [-0.62, 5.41, 28.66], [-2.72, 6.28, 28.18], [-9.26, 0.82, 27.98], [-0.44, 7.5, 27.54], [-0.43, 1.89, 27.15], [-9.77, 5.26, 26.93], [-5.45, 0.12, 38.31], [-0.23, 3.63, 37.75], [-2.39, 2.78, 37.73], [-4.52, 3.65, 37.14], [-3.71, 0.98, 36.99], [-2.21, 4.75, 36.23], [-5.91, 1.89, 36.51], [-0.68, 2.8, 35.74], [-3.48, 2.79, 35.38], [-2.1, 0.96, 34.82], [-4.3, 0.19, 34.83], [-6.46, 0.96, 34.17], [-1.8, 3.62, 33.93], [-4.07, 2.11, 33.3], [-4.06, 4.47, 33.33], [-2.55, 0.15, 32.77], [-5.32, 0.17, 32.38], [-0.23, 3.62, 31.83], [-2.45, 2.81, 31.79], [-4.62, 3.58, 31.16], [-3.65, 0.97, 30.94], [-2.2, 4.78, 30.32], [-5.92, 1.79, 30.33], [-0.66, 2.82, 29.74], [-3.48, 2.83, 29.35], [-2.12, 1.03, 28.83], [-4.31, 0.1, 28.67], [-6.46, 0.8, 28.28], [-1.84, 3.6, 28.03], [-3.89, 2.08, 27.21], [-3.94, 4.52, 27.14], [-2.61, 0.11, 26.75], [-9.17, 2.76, 38.31], [-3.95, 6.27, 37.75], [-6.11, 5.42, 37.73], [-8.24, 6.29, 37.14], [-7.42, 3.62, 36.99], [-5.93, 7.39, 36.23], [-9.63, 4.53, 36.51], [-4.4, 5.44, 35.74], [-7.2, 5.44, 35.38], [-5.82, 3.6, 34.82], [-8.02, 2.83, 34.83], [-10.18, 3.6, 34.17], [-5.52, 6.26, 33.93], [-7.79, 4.75, 33.3], [-7.78, 7.12, 33.33], [-6.27, 2.79, 32.77], [-9.04, 2.81, 32.38], [-3.93, 6.26, 31.83], [-6.15, 5.43, 31.81], [-8.36, 6.22, 31.17], [-7.36, 3.59, 30.93], [-5.91, 7.34, 30.35], [-9.66, 4.44, 30.3], [-4.34, 5.43, 29.75], [-7.15, 5.42, 29.42], [-5.79, 3.56, 28.77], [-8.05, 2.7, 28.66], [-10.17, 3.48, 28.11], [-5.53, 6.14, 28.04], [-7.69, 4.71, 27.42], [-7.74, 7.01, 27.39], [-6.04, 2.42, 26.89]], "largest_force_eV_per_A": 0.063}, "notes_on_the_results": {"warnings": ["The Fermi level has reached r²SCAN's own conduction band, whose carriers hold it back, so the barriers are less sure. The edges are read just behind the relaxed atoms."]}, "run_times": ["structure search with the learned potential PET-MAD and D3 (236 atoms): 675 s on 16 vCPUs (AMD EPYC).", "r²SCAN+rVV10 potentials and edges of a bulk crystal in our DFT code (10 atoms): 10 s on 16 vCPUs (AMD EPYC).", "HSE06 band edges of a bulk crystal in our DFT code (10 atoms): 11 s on 16 vCPUs (AMD EPYC).", "r²SCAN+rVV10 relaxation of a slab in our DFT code, 3 runs (96 to 236 atoms): 122 to 703 s each on 16 vCPUs (AMD EPYC, Intel Xeon).", "r²SCAN+rVV10 single point of a slab in our DFT code (236 atoms): 440 s on 60 vCPUs (AMD EPYC).", "r²SCAN+rVV10 single point of a slab in our DFT code, 2 runs (96 to 140 atoms): 199 to 235 s each on 16 vCPUs (Intel Xeon)."]}